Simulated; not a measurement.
{"formula": "Cm2MoN4", "space_group": "Fddd", "property": "magnetic ground state among collinear orders", "method": {"name": "r²SCAN", "program": "dft", "known_error": "On compounds of Ce, Yb and the actinides in our tests, it told rightly whether a magnet has a net moment or is an antiferromagnet in 29 of 41, and gave moments to 30 of 43 that have no magnetic order."}, "notes": ["The moments are spins alone, and a site's is that within a sphere whose radius is about 0.4 of its atom's shortest bond.", "The values with spin–orbit coupling rest on a further run, with no atom moved and the spins started along c. All the others leave it out.", "Nearly all the compounds of Cm from which the hull is built are copies of like elements' compounds, so a missing competing phase is likelier than usual.", "The fillings of the 5f orbitals in these states weren't compared, so some of the difference between them may not be a coupling of the spins.", "The gap in r²SCAN is typically 20 to 30% too narrow, by our tests.", "With spin–orbit coupling a gap in r²SCAN is usually too narrow, so it needn't be nearer the real one than the gap without."], "caution": "Some of these results are doubtful; see the notes after them.", "structure": {"origin_choice": 2, "cell": {"a": 6.59, "b": 10.435, "c": 12.7}, "sites": [["Cm", "16f", 0.125, 0.4345, 0.125], ["Mo", "8a", 0.125, 0.125, 0.125], ["N", "32h", 0.0355, 0.2592, 0.4487]], "relaxed_in": "r²SCAN", "starting_structure": "a guess, made by putting other elements into another crystal's structure, with its cell estimated from like compounds, by learned potentials and a fit to DFT's volumes"}, "values": {"magnetic_order": "antiferromagnetic", "kind_of_order_is_decided_in_this_method": true, "net_moment_μB_per_formula_unit": 0.0, "site_moments_μB": {"Cm": [6.37, -6.37]}, "with_spin_orbit": {"sizes_of_spin_moments_μB": {"Cm": 6.19}}, "without_it_on_the_same_k_points": {"sizes_of_spin_moments_μB": {"Cm": 6.37}}, "list_of_orders": [{"order": "the ground state's order (spins opposed in all of the Cm–Cm pairs at 3.52 Å, all at 3.83 Å, all at 3.98 Å and none at 4.43 Å)", "energy_meV_per_magnetic_atom": -20}, {"order": "spins opposed in all of the Cm–Cm pairs at 3.52 Å, half at 3.83 Å, all at 3.98 Å and half at 4.43 Å", "energy_meV_per_magnetic_atom": -18.2}, {"order": "spins opposed in all of the Cm–Cm pairs at 3.52 Å, half at 3.83 Å, none at 3.98 Å and half at 4.43 Å", "energy_meV_per_magnetic_atom": -17.4}, {"order": "spins opposed in all of the Cm–Cm pairs at 3.52 Å, none at 3.83 Å, all at 3.98 Å and all at 4.43 Å", "energy_meV_per_magnetic_atom": -15.1}, {"order": "parallel spins", "energy_meV_per_magnetic_atom": 0}]}, "ground_state": {"method": "r²SCAN", "program": "dft", "energy_above_hull_meV_per_atom": 0}, "notes_on_the_results": {"notes": ["By their coarse meshes of k-points, the list's energies can be several meV off.", "Spins are opposed in all of the Cm–Cm pairs at 3.52 Å and in all at 3.83 Å. The spins form alternating (010) layers, 1.4 Å apart.", "This is the lowest state found from 11 collinear starts. The list's distances and energies, per Cm, are from rougher runs with fewer k-points, on the structure relaxed from parallel spins. With the two compared states relaxed and with the full k-points, this state lies 20 meV per Cm below parallel spins. The list leaves out further states, from −14.8 up."]}}